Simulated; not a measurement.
{"material": "Fddd InOF(101) on Pm-3m RbMnF₃(110)", "family": "junctions of semiconductors and insulators", "design": {"substrate": "RbMnF3", "film": "InOF", "fit": 1}, "method": "One abrupt interface between two stoichiometric slabs in vacuum, at 0 K, with the film strained to the substrate. Indices are on the axes of each space group's standard setting. Each crystal was relaxed beforehand in r²SCAN+rVV10 in VASP. The learned potential PET-MAD ranked its faces and endings, and with D3 chose the arrangement, and but for magnetic metals and some other magnets set the film's thinning and inner displacements and each slab's far face, which DFT holds as they are. r²SCAN+rVV10 in our DFT code (PAW, 480 eV, dipole correction) relaxed up to 6 Å on each side of the interface, and the same atoms of each slab alone, for up to three pairs of endings. The values are those of the pair with the highest work of separation less the cost of its two cuts, which is the potential's less what the bare slabs gain in DFT. Band edges are those of the unstrained bulk crystals in HSE06, plus any spin–orbit shift from r²SCAN in VASP, lined up by the atoms' potentials in each slab's middle, and followed to the interface along any field there.", "check_against_measurements": {"summary": "The valence offsets were compared with published measurements on 103 pairs, whatever face was measured, and the conduction offsets on 40, many of them derived from measured gaps. They were 0.91 and 0.93 eV off (root mean square). Half of the valence offsets were within 0.38 eV, but 19 missed by over 1 eV, and the worst by 3.9 eV. Sorted afterwards, those with a face that is said to be made neutral by a partly filled plane, or with a warning of a field, did no better than predicting no change, and those with a gap of over 6 eV were about 1.2 eV off. The work and the dipole are unchecked. About a fifth of the library was added after this comparison: most of its magnets, ordered alloys and semimetals, every crystal of over 24 atoms, and those with Pr, Nd or a noble gas.", "properties": {"valence offset": {"bar": "missed, with a mean error in a change of 0.92 eV, against a bar of 0.35 and 1.76 for predicting no change", "least_change_taken_as_resolved": "0.95 eV"}, "conduction offset": {"bar": "missed, with a mean error in a change of 0.70 eV, against a bar of 0.35 and 1.42 for predicting no change", "least_change_taken_as_resolved": "0.95 eV"}}}, "known_limit": "Our DFT code often warns that a k-mesh, which is shifted off Γ, lacks the crystal's symmetry. For 107 bulk crystals with that warning, the HSE06 gaps were within 0.1 eV of VASP's. Its effect on the slabs is untested.", "warnings": ["HSE06 can miss a magnet's gap by over 1 eV. It makes those of iron(III)'s and chromium(III)'s oxides too wide, and those of manganese(II)'s compounds too narrow.", "Nothing tests how far the two crystals would react in time, or whether this interface could be grown. Other faces, endings or oxygen contents can give very different values."], "caution": "Some of these results are doubtful; see the notes after them.", "substrate": {"formula": "RbMnF3", "space_group": "Pm-3m", "lattice_lengths_A": [4.2, 4.2, 4.2], "face": "(110)", "cells_in_the_ending": 1, "outer_planes_before_relaxing": "F₂, Rb₂Mn₂F₂ at 1.5 Å, F₄ at 3.0 Å (the cut goes through a plane of F₄, and leaves it partly filled, with F₂)", "on_the_relaxed_bare_face": "each element's outermost atom lies at a depth of 0.0 Å for F, 1.1 Å for Rb and 1.3 Å for Mn", "space_group_note": "The group is that without the spins. The cell was relaxed in a magnetic order of lower symmetry.", "hse06_gap_eV": 5.49, "r2scan_rvv10_gap_without_spin_orbit_coupling_eV": 3.63, "spin_orbit_coupling_included": false, "bare_ionisation_energy_eV": 6.99, "bare_electron_affinity_eV": 1.5}, "film": {"formula": "InOF", "space_group": "Fddd", "lattice_lengths_A": [7.045, 8.39, 10.218], "face": "(101)", "cells_in_the_ending": 1, "outer_planes_before_relaxing": "F, O₂ at 0.7 Å, In₄F₂ at 1.5 Å, O₂ at 2.2 Å (the cut goes through a plane of F₂, and leaves it partly filled, with F)", "on_the_relaxed_bare_face": "each element's outermost atom lies at a depth of 0.0 Å for F, 0.5 Å for O and 1.2 Å for In", "note": "The lattice lengths are the unstrained crystal's, and the bare levels the strained film's.", "hse06_gap_eV": 3.14, "r2scan_rvv10_gap_without_spin_orbit_coupling_eV": 2.12, "spin_orbit_coupling_included": true, "bare_ionisation_energy_eV": 8.57, "bare_electron_affinity_eV": 5.43}, "fit": "1 cell of InOF(101) on 1 of RbMnF₃(110), with [10-1] along [1-10], in 49.9 Å² and 154 atoms; the film is strained by +0.1% and −4.3% in the plane and +2.6% along its normal", "values": {"valence_offset_eV": -1.67, "conduction_offset_eV": -4.01, "work_of_separation_J_per_m2": 1.12, "shortest_distance_across_A": 2.08, "interface_dipole_eV": -0.09, "alignment": "staggered (type II), with the lower conduction edge in InOF and the higher valence edge in RbMnF₃"}, "standard_errors": {"valence_offset_eV": 0.2, "conduction_offset_eV": 0.2, "interface_dipole_eV": 0.2}, "definitions": {"valence_offset_eV": "The film's valence edge less the substrate's.", "conduction_offset_eV": "The film's conduction edge less the substrate's.", "work_of_separation_J_per_m2": "The energy to part the interface into two relaxed slabs, with the film still strained.", "shortest_distance_across_A": "The shortest distance between an atom of the substrate and one of the film.", "interface_dipole_eV": "How far joining raises the film's levels against the substrate's, from where a common vacuum level puts them.", "standard_errors": "Rough allowances for tied endings, a field in a slab, charge in r²SCAN's bands or a semimetal's gap on the k-mesh. They aren't statistical, and leave out the method's own error."}, "search": ["the learned potential PET-MAD, with D3's dispersion, relaxed 32 placings, and has a work of separation of 1.05 J/m² for this one", "RbMnF₃ ends, before relaxing and in one cell of its face, in F₂, Rb₂Mn₂F₂ at 1.5 Å, F₄ at 3.0 Å (the cut goes through a plane of F₄, and leaves it partly filled, with F₂)", "InOF ends, before relaxing and in one cell of its face, in F, O₂ at 0.7 Å, In₄F₂ at 1.5 Å, O₂ at 2.2 Å (the cut goes through a plane of F₂, and leaves it partly filled, with F)", "the potential has no spin, and was given Zn in place of Mn"], "other_endings": [], "bonding": "shortest distance across 2.08 Å (F–Mn, the film's atom first); contacts within 1.17 times their covalent radii and 0.7 Å of both atoms' shortest: F–Mn 2.0 per nm² at 2.08 Å, In–F 4.0 per nm² at 2.08–2.13 Å, O–Mn 2.0 per nm² at 2.23 Å, O–Rb 2.0 per nm² at 2.77 Å, F–Rb 2.0 per nm² at 3.08 Å", "magnetism": ["bulk RbMnF₃ is antiferromagnetic, with 4.6 µB on Mn, which came lowest from 4 collinear starts in VASP's r²SCAN before it was relaxed, by 14 meV for each magnetic atom; longer and non-collinear orders weren't tried, and the real crystal's may differ", "in our DFT code's spheres, which differ from VASP's, its magnetic atoms nearest the interface have 4.1 to 4.2 µB on Mn, against 4.0 µB on Mn at the bare face; inside the slab they have 4.2 µB on Mn", "RbMnF₃'s cells are counted as magnetic ones, and its slab's moments needn't cancel", "RbMnF₃'s edges leave out spin–orbit coupling", "with spins started as in the bulk, the joined cell has 0.0 µB, and its parts 0.0"], "moments_of_the_structures_atoms_bohr_magnetons": [0.06, -0.06, 0.0, 3.81, -0.0, -0.0, -3.81, 0.0, -0.0, -0.01, 0.0, 0.01, 0.0, 4.08, -0.0, -0.0, -4.08, 0.0, -0.0, -0.0, 0.0, 0.0, 0.0, 4.2, 0.0, -0.0, -4.2, -0.0, -0.0, -0.0, 0.0, 0.0, -0.0, 4.2, 0.0, -0.0, -4.2, -0.0, -0.0, -0.0, 0.0, 0.0, 0.0, 4.2, -0.0, 0.0, -4.2, -0.0, -0.0, -0.0, 0.0, -0.0, 0.0, 4.19, 0.0, -0.0, -4.17, 0.0, -0.0, 0.0, 0.0, 0.0, -0.0, 4.11, -0.01, 0.0, -4.15, -0.01, -0.02, 0.04, 0.0, 0.0, 0.0, 0.0, 0.0, 0.0, 0.0, 0.0, 0.0, 0.0, 0.0, 0.0, 0.0, 0.0, 0.0, 0.0, 0.0, 0.0, 0.0, 0.0, 0.0, 0.0, 0.0, 0.0, 0.0, 0.0, 0.0, 0.0, 0.0, 0.0, 0.0, 0.0, 0.0, 0.0, 0.0, 0.0, 0.0, 0.0, 0.0, 0.0, 0.0, 0.0, 0.0, 0.0, 0.0, 0.0, 0.0, 0.0, -0.0, -0.0, -0.0, -0.0, 0.0, 0.0, 0.0, -0.0, -0.0, -0.0, -0.0, -0.0, -0.0, -0.0, -0.0, -0.0, -0.0, -0.0, -0.0, -0.0, -0.0, -0.0, -0.0, 0.0, -0.0, -0.0, -0.0, -0.0, 0.0, 0.0, -0.0, 0.0, 0.0, 0.0, -0.02, 0.03], "structure": {"cell_A": [[5.94, 0.0, 0.0], [0.0, 8.4, 0.0], [0.0, 0.0, 56.0]], "symbols": "F F Rb Mn F Rb Mn F F F F F Rb Mn F Rb Mn F F F F F Rb Mn F Rb Mn F F F F F Rb Mn F Rb Mn F F F F F Rb Mn F Rb Mn F F F F F Rb Mn F Rb Mn F F F F F Rb Mn F Rb Mn F F F F O O In In In In F F O O F F O O In In In In F F O O F F O O In In In In F F O O F F O O In In In In F F O O F F O O In In In In F F O O F F O O In In In In F F O O F F O O In In In In F F O O F", "substrate_atoms": 70, "positions_from_the_learned_potential_A": [[4.71, 4.2, 7.48], [4.71, 8.4, 7.48], [3.17, 2.1, 8.47], [5.92, 4.2, 8.88], [0.22, 6.3, 8.83], [3.17, 6.3, 8.48], [5.93, 0.0, 8.88], [0.22, 2.1, 8.83], [1.59, 8.4, 10.0], [4.47, 0.0, 10.26], [1.59, 4.2, 10.0], [4.47, 4.2, 10.26], [0.01, 6.3, 11.62], [2.96, 0.0, 11.57], [2.94, 2.1, 11.57], [0.01, 2.1, 11.62], [2.96, 4.2, 11.57], [2.94, 6.3, 11.57], [4.45, 4.2, 12.99], [1.48, 4.2, 12.99], [4.45, 0.0, 12.99], [1.48, 0.0, 12.99], [2.97, 2.1, 14.47], [0.0, 4.2, 14.47], [0.0, 6.3, 14.47], [2.97, 6.3, 14.47], [0.0, 0.0, 14.47], [0.0, 2.1, 14.47], [1.48, 0.0, 15.96], [4.45, 0.0, 15.96], [1.48, 4.2, 15.96], [4.45, 4.2, 15.96], [0.0, 6.3, 17.44], [2.97, 0.0, 17.44], [2.97, 2.1, 17.44], [0.0, 2.1, 17.44], [2.97, 4.2, 17.44], [2.97, 6.3, 17.44], [4.45, 4.2, 18.93], [1.48, 4.2, 18.93], [4.45, 0.0, 18.93], [1.48, 0.0, 18.93], [2.97, 2.1, 20.41], [0.0, 4.2, 20.41], [0.0, 6.3, 20.41], [2.97, 6.3, 20.41], [0.0, 0.0, 20.41], [0.0, 2.1, 20.41], [1.48, 0.0, 21.9], [4.45, 0.0, 21.9], [1.48, 4.2, 21.9], [4.45, 4.2, 21.9], [0.0, 6.34, 23.37], [2.95, 8.4, 23.35], [2.95, 2.13, 23.24], [5.93, 2.06, 23.28], [2.98, 4.21, 23.29], [2.94, 6.28, 23.27], [4.48, 4.21, 24.65], [1.47, 4.21, 24.76], [4.43, 8.36, 24.71], [1.53, 0.04, 24.78], [2.96, 2.14, 26.02], [0.03, 4.08, 26.11], [0.16, 6.49, 26.23], [2.95, 6.29, 26.13], [5.83, 0.02, 26.35], [5.8, 2.0, 26.03], [4.01, 8.36, 27.48], [4.51, 4.49, 27.28], [3.39, 3.53, 48.52], [3.26, 0.44, 47.99], [0.23, 2.61, 47.97], [2.27, 7.23, 47.1], [5.05, 4.21, 47.25], [2.17, 2.24, 47.33], [5.07, 0.96, 47.1], [3.84, 5.92, 47.53], [0.71, 5.86, 47.57], [3.98, 2.53, 46.22], [1.02, 0.45, 46.4], [4.55, 7.79, 45.66], [1.69, 3.78, 45.8], [5.09, 4.72, 45.13], [2.13, 6.72, 45.05], [3.99, 3.0, 44.2], [1.02, 0.02, 44.23], [4.02, 6.35, 44.17], [1.04, 5.03, 44.22], [5.48, 1.5, 44.2], [2.43, 1.57, 44.15], [5.92, 6.73, 43.36], [2.93, 4.68, 43.36], [0.48, 3.61, 42.73], [3.45, 7.81, 42.73], [1.03, 0.47, 42.08], [4.0, 2.55, 42.08], [5.89, 7.19, 41.24], [2.92, 4.23, 41.24], [5.89, 2.17, 41.24], [2.92, 0.85, 41.24], [1.43, 5.71, 41.24], [4.4, 5.72, 41.23], [1.84, 2.55, 40.39], [4.81, 0.47, 40.39], [2.39, 7.81, 39.75], [5.36, 3.61, 39.75], [2.94, 4.67, 39.11], [5.91, 6.75, 39.11], [1.86, 2.99, 38.26], [4.83, 0.03, 38.26], [1.86, 6.37, 38.26], [4.83, 5.06, 38.26], [3.35, 1.51, 38.26], [0.37, 1.51, 38.26], [3.75, 6.75, 37.42], [0.78, 4.67, 37.42], [4.31, 3.61, 36.78], [1.34, 7.81, 36.78], [4.85, 0.47, 36.13], [1.89, 2.55, 36.13], [3.78, 7.19, 35.29], [0.81, 4.23, 35.29], [3.77, 2.17, 35.29], [0.8, 0.85, 35.29], [5.26, 5.71, 35.29], [2.29, 5.72, 35.28], [5.67, 2.55, 34.44], [2.69, 0.47, 34.44], [0.28, 7.81, 33.8], [3.25, 3.61, 33.8], [0.78, 4.66, 33.17], [3.77, 6.76, 33.15], [5.66, 2.99, 32.3], [2.67, 0.04, 32.33], [5.65, 6.35, 32.36], [2.68, 5.05, 32.36], [1.32, 1.64, 32.34], [4.26, 1.43, 32.29], [1.59, 6.72, 31.54], [4.55, 4.7, 31.45], [2.1, 3.82, 30.72], [5.29, 7.79, 30.71], [2.67, 0.43, 30.21], [5.69, 2.54, 30.17], [1.41, 7.24, 29.49], [4.42, 4.26, 29.36], [1.59, 2.19, 29.3], [4.57, 0.87, 29.31], [3.03, 5.96, 29.05], [0.08, 5.67, 29.22], [3.48, 2.54, 28.67], [0.57, 0.39, 28.33], [1.14, 3.62, 27.7]], "relaxed_positions_A": [[4.71, 4.2, 7.48], [4.71, 8.4, 7.48], [3.17, 2.1, 8.47], [5.92, 4.2, 8.88], [0.22, 6.3, 8.83], [3.17, 6.3, 8.48], [5.93, 0.0, 8.88], [0.22, 2.1, 8.83], [1.59, 8.4, 10.0], [4.47, 0.0, 10.26], [1.59, 4.2, 10.0], [4.47, 4.2, 10.26], [0.01, 6.3, 11.62], [2.96, 0.0, 11.57], [2.94, 2.1, 11.57], [0.01, 2.1, 11.62], [2.96, 4.2, 11.57], [2.94, 6.3, 11.57], [4.45, 4.2, 12.99], [1.48, 4.2, 12.99], [4.45, 0.0, 12.99], [1.48, 0.0, 12.99], [2.97, 2.1, 14.47], [0.0, 4.2, 14.47], [0.0, 6.3, 14.47], [2.97, 6.3, 14.47], [0.0, 0.0, 14.47], [0.0, 2.1, 14.47], [1.48, 0.0, 15.96], [4.45, 0.0, 15.96], [1.48, 4.2, 15.96], [4.45, 4.2, 15.96], [0.0, 6.3, 17.44], [2.97, 0.0, 17.44], [2.97, 2.1, 17.44], [0.0, 2.1, 17.44], [2.97, 4.2, 17.44], [2.97, 6.3, 17.44], [4.45, 4.2, 18.93], [1.48, 4.2, 18.93], [4.45, 0.0, 18.93], [1.48, 0.0, 18.93], [2.97, 2.1, 20.41], [0.0, 4.2, 20.41], [0.0, 6.3, 20.41], [2.97, 6.3, 20.41], [0.0, 0.0, 20.41], [0.0, 2.1, 20.41], [1.48, 0.0, 21.9], [4.45, 0.0, 21.9], [1.48, 4.2, 21.9], [4.45, 4.2, 21.9], [0.01, 6.34, 23.42], [2.96, 8.4, 23.42], [2.97, 2.1, 23.35], [5.94, 2.08, 23.37], [2.98, 4.21, 23.36], [2.94, 6.31, 23.36], [4.52, 4.25, 24.79], [1.53, 4.21, 24.89], [4.47, 8.33, 24.88], [1.5, 0.04, 24.98], [2.97, 2.16, 26.2], [0.04, 4.19, 26.33], [0.19, 6.36, 26.4], [2.97, 6.29, 26.27], [5.86, 0.02, 26.5], [5.8, 2.05, 26.17], [3.98, 8.33, 27.7], [4.39, 4.5, 27.54], [3.36, 3.49, 48.77], [3.22, 0.4, 48.25], [0.2, 2.57, 48.22], [2.24, 7.18, 47.36], [5.01, 4.17, 47.5], [2.14, 2.19, 47.58], [5.03, 0.91, 47.36], [3.81, 5.87, 47.78], [0.67, 5.82, 47.83], [3.94, 2.48, 46.48], [0.99, 0.4, 46.65], [4.52, 7.75, 45.91], [1.66, 3.74, 46.05], [5.05, 4.67, 45.38], [2.1, 6.68, 45.31], [3.96, 2.96, 44.45], [0.99, -0.02, 44.48], [3.99, 6.31, 44.42], [1.0, 4.99, 44.48], [5.45, 1.46, 44.45], [2.39, 1.53, 44.41], [5.89, 6.69, 43.62], [2.9, 4.63, 43.61], [0.44, 3.57, 42.98], [3.42, 7.77, 42.98], [0.99, 0.43, 42.34], [3.96, 2.5, 42.34], [5.86, 7.15, 41.49], [2.89, 4.19, 41.49], [5.85, 2.12, 41.49], [2.88, 0.81, 41.49], [1.4, 5.66, 41.49], [4.37, 5.67, 41.48], [1.81, 2.5, 40.65], [4.77, 0.43, 40.65], [2.36, 7.77, 40.01], [5.33, 3.57, 40.0], [2.91, 4.63, 39.36], [5.88, 6.7, 39.36], [1.83, 2.95, 38.52], [4.8, -0.01, 38.52], [1.83, 6.32, 38.51], [4.8, 5.01, 38.52], [3.31, 1.46, 38.52], [0.34, 1.47, 38.51], [3.72, 6.7, 37.67], [0.75, 4.63, 37.67], [4.27, 3.57, 37.03], [1.3, 7.77, 37.03], [4.82, 0.43, 36.39], [1.85, 2.5, 36.39], [3.74, 7.15, 35.54], [0.77, 4.19, 35.54], [3.74, 2.12, 35.54], [0.77, 0.81, 35.54], [5.23, 5.66, 35.54], [2.25, 5.67, 35.53], [5.63, 2.5, 34.7], [2.66, 0.43, 34.69], [0.25, 7.77, 34.06], [3.22, 3.57, 34.05], [0.75, 4.62, 33.43], [3.74, 6.71, 33.42], [5.63, 2.95, 32.54], [2.65, -0.0, 32.58], [5.61, 6.3, 32.6], [2.65, 5.01, 32.61], [1.28, 1.59, 32.61], [4.24, 1.38, 32.59], [1.56, 6.68, 31.8], [4.52, 4.66, 31.7], [2.08, 3.75, 31.0], [5.24, 7.74, 30.97], [2.65, 0.38, 30.48], [5.66, 2.49, 30.45], [1.4, 7.2, 29.75], [4.41, 4.2, 29.6], [1.56, 2.14, 29.57], [4.55, 0.82, 29.55], [3.0, 5.92, 29.33], [0.05, 5.64, 29.46], [3.46, 2.49, 28.91], [0.56, 0.35, 28.62], [1.06, 3.53, 28.02]], "largest_force_eV_per_A": 0.079}, "notes_on_the_results": {"warnings": ["The slab of RbMnF₃ carries a field, by which its levels are put 0.58 eV higher at the interface than in its middle. The values are less sure for that.", "RbMnF₃'s bare levels, and so the dipole, are those of its partly filled plane, and may be far from a real surface's. So may the line-up, where the crystals hardly bond.", "The slab of InOF carries a field, by which its levels are put 0.12 eV lower at the interface than in its middle. The values are less sure for that.", "InOF's bare levels, and so the dipole, are those of its partly filled plane, and may be far from a real surface's. So may the line-up, where the crystals hardly bond.", "In r²SCAN's narrower gaps the two crystals' bands overlap, so charge that passes between them may make the offsets too small."]}, "run_times": ["structure search with the learned potential PET-MAD and D3 (154 atoms): 571 s on 16 vCPUs (AMD EPYC).", "r²SCAN+rVV10 potentials and edges of a bulk crystal in our DFT code, 2 runs (10 to 12 atoms): 14 to 18 s each on 16 vCPUs (AMD EPYC, Intel Xeon).", "HSE06 band edges of a bulk crystal in our DFT code, 2 runs (10 to 12 atoms): 10 to 15 s each on 16 vCPUs (AMD EPYC).", "r²SCAN+rVV10 relaxation of a slab in our DFT code, 3 runs (70 to 154 atoms): 79 to 3,331 s each on 16 vCPUs (Intel Xeon).", "r²SCAN+rVV10 single point of a slab in our DFT code (154 atoms): 239 s on 60 vCPUs (Intel Xeon).", "r²SCAN+rVV10 single point of a slab in our DFT code, 2 runs (70 to 84 atoms): 110 to 205 s each on 16 vCPUs (Intel Xeon)."]}